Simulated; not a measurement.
{"series": "Adsorption of Zr(NMe2)4 on β-Si₃N₄(0001)", "what_changes": "how the surface is ended", "about": "These values are gathered from the members' own records, and the series may have further members that aren't given here. A pair of members is compared in the methods that have both. The methods disagree on it if two put it in opposite orders, each by more than any stated margin, and it's otherwise too close to tell if one is within that margin. Signs are counted likewise. A percentage is null where the mean size is within the margin. Agreement between methods doesn't show that they're right.", "quantities": [{"quantity": "adsorption energy, in eV", "methods_and_checks": ["Plane-wave PAW DFT, with one adsorbate in a periodic slab's cell. A learned potential proposed the poses, r²SCAN+rVV10 relaxed the best, and the other functionals took its lowest structure, which they relaxed again on metals and left as it was elsewhere, so another form may be lower in them. Each value is for the lowest structure found in which the adsorbate stays whole, counted from the clean slab and the free adsorbate, and is negative for binding. A member that reacted in every start, or in effect in its lowest structure, is missing. Reactions weren't searched for and no barrier was calculated, so a member with no remark on a lower product may be only metastable too. Members can also differ in their cell, as each one's coverage shows, and unlike surfaces in their slab's thickness and in how fully they're ended."], "members": [{"member": "bare β-Si₃N₄(0001)", "note": "0.7 per nm²; Zr bonded to the surface's N at 2.35 Å, with 1 Zr–N bond much stretched; counted from a metastable form of the clean slab; its class is unchecked against measurements; its own record has a doubt", "r²SCAN+rVV10": -8.83, "rev-vdW-DF2": -8.01, "RPBE-D3": -7.56, "HSE06-D3": -9.22, "ωB97M-V": -9.43}, {"member": "β-Si₃N₄(0001) with 6.0 F and 6.0 NH per nm²", "note": "0.7 per nm²; no bond to the surface; the search also met a lower product of a reaction, at -1.41 eV in r²SCAN+rVV10; its class is unchecked against measurements", "r²SCAN+rVV10": -0.77, "rev-vdW-DF2": -0.53, "RPBE-D3": -0.63, "HSE06-D3": -0.76, "ωB97M-V": -0.83}, {"member": "β-Si₃N₄(0001) with 6.0 NH₂ and 6.0 NH per nm²", "note": "0.7 per nm²; hydrogen-bonded; its class is unchecked against measurements", "r²SCAN+rVV10": -0.94, "rev-vdW-DF2": -0.77, "RPBE-D3": -0.95, "HSE06-D3": -0.98, "ωB97M-V": -0.98}, {"member": "β-Si₃N₄(0001) with 6.0 OH and 6.0 NH per nm²", "note": "0.7 per nm²; hydrogen-bonded; counted from a metastable form of the clean slab; the search also met a lower product of a reaction, at -2.15 eV in r²SCAN+rVV10; its class is unchecked against measurements", "r²SCAN+rVV10": -1.08, "rev-vdW-DF2": -0.91, "RPBE-D3": -0.95, "HSE06-D3": -1.09, "ωB97M-V": -1.08}], "agreement": {"margin": 0.05, "all methods": {"on_each_member's_sign": {"agree": 4, "disagree": 0}, "on_each_pair's_order": {"agree": 5, "disagree": 0, "too_close_to_tell": 1}}, "rev-vdW-DF2 against r²SCAN+rVV10": {"on_each_member's_sign": {"agree": 4, "disagree": 0}, "on_each_pair's_order": {"agree": 6, "disagree": 0}, "mean_difference": 0.35, "mean_absolute_difference_as_percent_of_the_mean_size": 12.0, "mean_absolute_difference_in_changes_between_members_as_percent_of_their_mean_size": 8.3}, "RPBE-D3 against r²SCAN+rVV10": {"on_each_member's_sign": {"agree": 4, "disagree": 0}, "on_each_pair's_order": {"agree": 5, "disagree": 0, "too_close_to_tell": 1}, "mean_difference": 0.383, "mean_absolute_difference_as_percent_of_the_mean_size": 13.3, "mean_absolute_difference_in_changes_between_members_as_percent_of_their_mean_size": 15.8}, "HSE06-D3 against r²SCAN+rVV10": {"on_each_member's_sign": {"agree": 4, "disagree": 0}, "on_each_pair's_order": {"agree": 6, "disagree": 0}, "mean_difference": -0.108, "mean_absolute_difference_as_percent_of_the_mean_size": 3.9, "mean_absolute_difference_in_changes_between_members_as_percent_of_their_mean_size": 5.1}, "ωB97M-V against r²SCAN+rVV10": {"on_each_member's_sign": {"agree": 4, "disagree": 0}, "on_each_pair's_order": {"agree": 6, "disagree": 0}, "mean_difference": -0.175, "mean_absolute_difference_as_percent_of_the_mean_size": 6.0, "mean_absolute_difference_in_changes_between_members_as_percent_of_their_mean_size": 7.5}}}]}